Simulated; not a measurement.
{"formula": "SrGe2O5", "space_group": "C2/c", "property": "orbital make-up of the electronic states", "method": {"name": "r²SCAN, with Löwdin's projections of the states", "program": "our DFT code", "known_error": "In our tests on 61 crystals, our DFT code and VASP agreed within 0.05 eV on a centre and 1 point on a share nine times in ten, but another choice of orbitals often changes a share by 10 to 60% of itself, and typically moves a centre by 0.1 eV, or by 0.3 for an early metal's d and 0.7 for a metal's p."}, "notes": ["Our DFT code projects the states on free atoms' orbitals, made orthogonal by Löwdin's method, and our own script averages over energy, so counts and shares are approximate.", "A shell's centre is the mean energy of the middle 80% of its filled states, over all its element's atoms, and its marks are the means around their 10% and 90% points. Its count includes its share of the bonds, so a formally empty shell has one too.", "What a shell has below the lowest energy that is counted, as in the 2s bands of N, O and F, is left out, so its count can be short.", "Energies are from the valence-band top, and states are counted down to −12 eV, or −17 for Ge 4s. A shell may have gaps between its marks, so its centre is a mean and needn't be a level. Weight in a distant band can pull a mark far out, and the centre too.", "The shares of the highest filled and the lowest empty state are means over any states that are degenerate with them. Those within 0.3 eV can differ, since a flatter band nearby can outweigh that state.", "The empty d shell of Sr is projected on for the shares, and not for the counts.", "The d shell of Sr is wide enough to take in part of the neighbours' states, so its weight in the filled states can be too high.", "The remaining notes are on the crystal's structure and ground state.", "The gap in r²SCAN is typically 20 to 30% too narrow, by our tests."], "caution": "Some of these results are doubtful; see the notes after them.", "values": {"filled_shells": {"Ge 4s": {"electrons_per_atom": 0.6, "centre_eV": -7.63, "lower_mark_eV": -9.1, "upper_mark_eV": -4.7}, "Ge 4p": {"electrons_per_atom": 1.0, "centre_eV": -4.43, "lower_mark_eV": -6.6, "upper_mark_eV": -2.3}, "O 2p": {"electrons_per_atom": 5.1, "centre_eV": -2.36, "lower_mark_eV": -5.9, "upper_mark_eV": -0.6}}, "shares_within_0.3_eV_of_the_valence_band_top_percent": {"O 2p": 96, "Sr 4d": 1, "Ge 4p": 1, "the rest": 2}, "shares_within_0.3_eV_of_the_conduction_band_bottom_percent": {"Ge 4s": 38, "O 2p": 18, "Ge 4p": 1, "Sr 4d": 1, "the rest": 42}, "shares_of_the_highest_filled_state_percent": {"O 2p": 97, "Sr 4d": 1, "the rest": 1}, "shares_of_the_lowest_empty_state_percent": {"Ge 4s": 38, "O 2p": 15, "Ge 4p": 1, "the rest": 46}}, "structure": {"cell": {"a": 6.701, "b": 8.995, "c": 6.923, "beta": 112.67}, "sites": [["Sr", "4e", 0, 0.3352, 0.25], ["Ge", "4a", 0, 0, 0], ["Ge", "4e", 0, 0.6918, 0.25], ["O", "4e", 0, 0.063, 0.25], ["O", "8f", 0.1008, 0.1963, 0.6], ["O", "8f", 0.1957, 0.4279, 0.9248]], "relaxed_in": "r²SCAN", "starting_structure": "a guess, made by putting other elements into another crystal's structure, and relaxing or resizing it with learned potentials"}, "ground_state": {"method": "r²SCAN", "program": "our DFT code", "energy_above_hull_meV_per_atom": 11, "magnetic_order": "none"}, "notes_on_the_results": {"notes": ["The rest of the states lies in shells that aren't named, such as most elements' outer s, or in no orbital, as between the atoms. At the conduction-band bottom it is so large that the named shells are a poor description. Most metals' empty p shells aren't projected on, so their neighbours' counts and shares take in part of that weight."]}, "run_times": {"this_property": ["Our DFT code, r²SCAN single point with density of states, 2 runs (16 atoms, 100 k-points, 1,089-point k-mesh for the density of states): 21 to 23 s each on 16 vCPUs (AMD EPYC).", "Of these, the runs added for the analysis of the shells (methods run: r²SCAN) used 5.6 vCPU-minutes.", "Of these, the runs added for the analysis of the band edges (methods run: r²SCAN) used 6.1 vCPU-minutes.", "A calculation may also rest on runs that weren't added for it."]}}